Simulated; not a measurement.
{"material": "P-62m TaN(11-20) on I4/mmm K₂HgO₂(001)", "family": "metals on semiconductors and insulators", "design": {"substrate": "K2HgO2", "film": "TaN", "fit": 1}, "method": "One abrupt interface between two stoichiometric slabs in vacuum, at 0 K, with the film strained to the substrate. Indices are on the axes of each space group's standard setting. Each crystal was relaxed beforehand in r²SCAN+rVV10 in VASP. The learned potential PET-MAD ranked its faces and endings, and with D3 chose the arrangement, and but for magnetic metals and some other magnets set the film's thinning and inner displacements and each slab's far face, which DFT holds as they are. r²SCAN+rVV10 in our DFT code (PAW, 480 eV, dipole correction) relaxed up to 6 Å on each side of the interface, and the same atoms of each slab alone, for up to three pairs of endings. The values are those of the pair with the highest work of separation less the cost of its two cuts, which is the potential's less what the bare slabs gain in DFT. That pair's bare film is then compared, by its shape, with a table, made once beforehand, of the substrates that this library's calculations relaxed for the same cut of its face. Here the most like of them lies clearly above the lowest in a cell that tiles this one, of those with no more paired anions. So the film is also started from that lowest slab, strained to fit, and relaxed and run in the same way as the search's. It ends 0.63 J/m² lower, so the work of separation, the film's bare levels and the dipole are that film's. Band edges are those of the unstrained bulk crystals in HSE06, plus any spin–orbit shift, lined up by the atoms' potentials in each slab's middle, and followed to the interface along any field there. The spin–orbit shifts of K₂HgO₂ are from r²SCAN in VASP.", "check_against_measurements": {"summary": "The barriers were compared with published measurements on 249 pairs, whatever face was measured and with a pair's two barriers related by its measured gap, and were 0.45 eV off for electrons and 0.53 for holes (root mean square), with the largest misses on wide gaps. Their differences between two substrates under one metal beat predicting none, though for electrons only narrowly without the gaps of over 5 eV, but those between two metals on one substrate didn't: they were 0.44 eV off against 0.38, though 70% of those measured at 0.2 eV or more had the right sign. The works were compared with those of 62 pairs, mostly from liquid drops on ceramics or glass and then raised by 28% (the median by which the solid metals' calculated surface energies exceed their liquids' measured surface tensions), and were 0.76 J/m² too high on average, most of all on nitrides, SiC and diamond, and their differences were worse than predicting none (1.04 against 0.54 J/m²). The dipole is unchecked. Where two metals' barriers were calculated to differ by 0.65 eV or more, the measured difference was typically a third of that, so a ranking of metals is the calculation's, and may not hold in real contacts. The 25 electron barriers that were calculated at 0.6 eV or less, with 1.5 eV or more for holes, were 0.5 eV too low on average. About a fifth of the library was added after this comparison: most of its magnets, ordered alloys and semimetals, every crystal of over 24 atoms, and those with Pr, Nd or a noble gas. Eleven electron barriers with those metals, seven of them Cr's, were then 0.77 eV off, or 0.43 without Cr on BN, which was 2.2 eV too low. Three more were stopped unfinished.", "properties": {"electron barrier": {"bar": "missed, with an error in a change of substrate of 0.63 eV, against a bar of 0.40 and 1.31 for predicting no change", "least_change_taken_as_resolved": "0.65 eV"}, "hole barrier": {"bar": "missed, with an error in a change of substrate of 0.80 eV, against a bar of 0.40 and 1.71 for predicting no change", "least_change_taken_as_resolved": "0.8 eV"}}, "failed": {"a barrier's change between two metals on one substrate": "an error of 0.44 eV, against a bar of 0.40 and 0.38 for predicting no change", "work of separation": "an error in a change of 1.04 J/m², against a bar of 0.45 and 0.54 for predicting no change"}}, "known_limit": "Against measurements of liquid metals on crystals with a gap, this method's works of separation did worse than predicting no change. They are those of ideal, clean faces, and can be many times the measured ones, above all on diamond, SiC and nitrides. Our DFT code often warns that a k-mesh, which is shifted off Γ, lacks the crystal's symmetry. For 107 bulk crystals with that warning, the HSE06 gaps were within 0.1 eV of VASP's. Its effect on the slabs is untested.", "warnings": ["Nothing tests how far the two crystals would react in time, or whether this interface could be grown. Other faces, endings or oxygen contents can give very different values."], "caution": "Some of these results are doubtful; see the notes after them.", "substrate": {"formula": "K2HgO2", "space_group": "I4/mmm", "lattice_lengths_A": [3.856, 3.856, 13.988], "face": "(001)", "cells_in_the_ending": 1, "outer_planes_before_relaxing": "K, O at 0.4 Å, Hg at 2.4 Å", "on_the_relaxed_bare_face": "each element's outermost atom lies at a depth of 0.0 Å for K, 0.4 Å for O and 2.4 Å for Hg", "hse06_gap_eV": 3.28, "r2scan_rvv10_gap_without_spin_orbit_coupling_eV": 2.36, "spin_orbit_coupling_included": true, "bare_ionisation_energy_eV": 3.84, "bare_electron_affinity_eV": 0.56}, "film": {"formula": "TaN", "space_group": "P-62m", "lattice_lengths_A": [5.193, 5.193, 2.905], "face": "(11-20)", "cells_in_the_ending": 1, "outer_planes_before_relaxing": "N₂, N at 0.5 Å, Ta₃ at 1.0 Å, N₂ at 2.6 Å", "on_the_relaxed_bare_face": "each element's outermost atom lies at a depth of 0.0 Å for N and 0.6 Å for Ta", "note": "The lattice lengths are the unstrained crystal's, and the bare levels the strained film's.", "bare_work_function_eV": 5.07}, "fit": "3 cells of TaN(11-20) on 5 of K₂HgO₂(001), with [1-100] along [2-10], in 74.3 Å² and 165 atoms; the film is strained by −1.1% and −4.1% in the plane and +2.3% along its normal", "values": {"electron_barrier_eV": null, "hole_barrier_eV": null, "work_of_separation_J_per_m2": null, "shortest_distance_across_A": null, "interface_dipole_eV": null}, "standard_errors": {}, "definitions": {"electron_barrier_eV": "The substrate's conduction edge less the Fermi level.", "hole_barrier_eV": "The Fermi level less the substrate's valence edge.", "work_of_separation_J_per_m2": "The energy to part the interface into two relaxed slabs, with the film still strained.", "shortest_distance_across_A": "The shortest distance between an atom of the substrate and one of the film.", "interface_dipole_eV": "How far joining raises the film's levels against the substrate's, from where a common vacuum level puts them."}, "search": ["K₂HgO₂ ends, before relaxing and in one cell of its face, in K, O at 0.4 Å, Hg at 2.4 Å", "TaN ends, before relaxing and in one cell of its face, in N₂, N at 0.5 Å, Ta₃ at 1.0 Å, N₂ at 2.6 Å"], "other_endings": [], "bonding": null, "structure": {"cell_A": [[3.856, 7.712, 0.0], [-7.712, 3.856, 0.0], [0.0, 0.0, 48.0]], "symbols": "K O Hg O K K O Hg O K K O Hg O K K O Hg O K K O Hg O K K O Hg O K K O Hg O K K O Hg O K K O Hg O K K O Hg O K K O Hg O K K O Hg O K K O Hg O K K O Hg O K K O Hg O K Ta Ta Ta N N N Ta Ta Ta N N N Ta Ta Ta N N N Ta Ta Ta N N N Ta Ta Ta N N N Ta Ta Ta N N N Ta Ta Ta N N N Ta Ta Ta N N N Ta Ta Ta N N N Ta Ta Ta N N N Ta Ta Ta N N N Ta Ta Ta N N N Ta Ta Ta N N N Ta Ta Ta N N N Ta Ta Ta N N N", "substrate_atoms": 75, "positions_from_the_learned_potential_A": [[-1.92, 5.79, 7.35], [0.01, 7.72, 7.77], [-3.85, 3.86, 9.74], [-3.86, 3.86, 11.71], [-1.93, 5.78, 12.1], [-3.86, 3.86, 14.34], [-1.93, 5.78, 14.73], [-1.93, 5.78, 16.72], [-1.93, 5.78, 18.7], [-3.86, 3.86, 19.09], [-1.93, 5.78, 21.33], [0.0, 7.72, 21.68], [-3.88, 3.86, 23.64], [-3.89, 3.85, 25.58], [-1.99, 5.78, 26.17], [-1.92, 9.64, 7.35], [-3.85, 3.86, 7.77], [-3.85, 7.71, 9.74], [-3.86, 7.71, 11.71], [-1.93, 9.64, 12.1], [-3.86, 7.71, 14.34], [-1.93, 9.64, 14.73], [-1.93, 9.64, 16.72], [-1.93, 9.64, 18.7], [-3.86, 7.71, 19.09], [-1.93, 9.64, 21.33], [-3.86, 3.86, 21.66], [-3.88, 7.73, 23.66], [-3.89, 7.74, 25.6], [-1.94, 9.66, 26.27], [-5.78, 5.79, 7.35], [-3.85, 7.72, 7.77], [-7.71, 3.86, 9.74], [3.85, 7.71, 11.71], [-5.78, 5.78, 12.1], [0.0, 0.0, 14.34], [-5.78, 5.78, 14.73], [-5.78, 5.78, 16.72], [-5.78, 5.78, 18.7], [0.0, 0.0, 19.09], [-5.78, 5.78, 21.33], [-3.85, 7.72, 21.67], [-3.86, 11.55, 23.67], [3.84, 7.68, 25.61], [-5.81, 5.79, 26.35], [1.93, 5.79, 7.35], [-7.7, 3.86, 7.77], [0.0, 3.86, 9.74], [-0.01, 3.86, 11.71], [1.93, 5.78, 12.1], [-0.0, 3.86, 14.34], [1.93, 5.78, 14.73], [1.93, 5.78, 16.72], [1.93, 5.78, 18.7], [-0.0, 3.86, 19.09], [1.93, 5.78, 21.33], [-7.71, 3.86, 21.68], [0.0, 3.85, 23.64], [-0.01, 3.86, 25.58], [1.9, 5.77, 26.27], [-1.92, 1.93, 7.35], [0.01, 3.86, 7.77], [0.0, 7.71, 9.74], [-0.01, 7.71, 11.71], [-1.93, 1.93, 12.1], [-0.0, 7.71, 14.34], [-1.93, 1.93, 14.73], [-1.93, 1.93, 16.72], [-1.93, 1.93, 18.7], [-0.0, 7.71, 19.09], [-1.93, 1.93, 21.33], [0.01, 3.86, 21.65], [-0.01, 7.71, 23.67], [-0.03, 7.71, 25.62], [-1.9, 1.94, 26.21], [0.55, 2.59, 40.65], [-3.28, 11.01, 40.36], [-4.63, 8.31, 40.35], [2.47, 6.44, 40.32], [-0.14, 1.22, 39.37], [1.23, 3.96, 39.37], [2.47, 6.44, 38.0], [-5.24, 7.1, 37.76], [-6.53, 4.5, 37.76], [0.54, 2.59, 37.2], [1.75, 5.0, 36.8], [3.19, 7.88, 36.79], [0.54, 2.58, 35.19], [-3.31, 10.95, 35.16], [-4.61, 8.35, 35.16], [2.47, 6.44, 34.59], [-0.21, 1.07, 34.09], [1.29, 4.1, 34.09], [2.46, 6.43, 32.55], [-5.24, 7.1, 32.49], [-6.54, 4.49, 32.49], [0.54, 2.58, 31.91], [1.72, 4.94, 31.42], [3.21, 7.92, 31.42], [0.53, 2.58, 29.84], [-3.31, 10.97, 29.75], [-4.63, 8.31, 29.76], [2.45, 6.42, 29.21], [-0.22, 1.09, 28.86], [1.28, 4.06, 28.86], [-4.6, 5.16, 40.65], [-0.71, 9.72, 40.36], [-2.06, 7.02, 40.35], [-2.67, 9.01, 40.32], [-5.28, 3.79, 39.37], [-3.91, 6.53, 39.37], [-2.67, 9.01, 38.0], [-2.67, 5.81, 37.76], [-3.96, 3.22, 37.76], [-4.6, 5.16, 37.2], [-3.39, 7.57, 36.8], [-1.95, 10.45, 36.79], [-4.6, 5.15, 35.19], [-0.74, 9.66, 35.16], [-2.04, 7.07, 35.16], [-2.67, 9.01, 34.59], [-5.35, 3.64, 34.09], [-3.85, 6.67, 34.09], [-2.68, 9.01, 32.55], [-2.67, 5.81, 32.5], [-3.97, 3.2, 32.49], [-4.61, 5.15, 31.91], [-3.42, 7.52, 31.42], [-1.94, 10.49, 31.42], [-4.61, 5.13, 29.84], [-0.74, 9.68, 29.77], [-2.06, 7.04, 29.78], [-2.68, 9.0, 29.21], [-5.36, 3.65, 28.85], [-3.86, 6.62, 28.87], [-2.03, 3.87, 40.65], [1.86, 8.44, 40.36], [0.51, 5.74, 40.35], [-0.1, 7.73, 40.32], [-2.71, 2.5, 39.37], [-1.34, 5.25, 39.37], [-0.1, 7.73, 38.0], [-0.1, 4.52, 37.76], [-1.39, 1.93, 37.76], [-2.03, 3.87, 37.2], [-0.82, 6.29, 36.8], [0.62, 9.17, 36.79], [-2.03, 3.87, 35.19], [1.83, 8.38, 35.16], [0.53, 5.78, 35.16], [-0.1, 7.72, 34.59], [-2.78, 2.36, 34.09], [-1.28, 5.38, 34.09], [-0.11, 7.72, 32.55], [-0.1, 4.53, 32.5], [-1.4, 1.92, 32.49], [-2.03, 3.87, 31.91], [-0.85, 6.23, 31.43], [0.64, 9.21, 31.43], [-2.04, 3.86, 29.84], [1.84, 8.39, 29.77], [0.52, 5.75, 29.78], [-0.11, 7.71, 29.26], [-2.79, 2.36, 28.87], [-1.29, 5.35, 28.88]], "relaxed_positions_A": [[-1.92, 5.79, 7.35], [0.01, 7.72, 7.77], [-3.85, 3.86, 9.74], [-3.86, 3.86, 11.71], [-1.93, 5.78, 12.1], [-3.86, 3.86, 14.34], [-1.93, 5.78, 14.73], [-1.93, 5.78, 16.72], [-1.93, 5.78, 18.7], [-3.86, 3.86, 19.09], [-1.93, 5.78, 21.33], [0.0, 7.71, 21.72], [-3.87, 3.86, 23.66], [-3.89, 3.87, 25.6], [-2.0, 5.78, 26.2], [-1.92, 9.64, 7.35], [-3.85, 3.86, 7.77], [-3.85, 7.71, 9.74], [-3.86, 7.71, 11.71], [-1.93, 9.64, 12.1], [-3.86, 7.71, 14.34], [-1.93, 9.64, 14.73], [-1.93, 9.64, 16.72], [-1.93, 9.64, 18.7], [-3.86, 7.71, 19.09], [-1.93, 9.64, 21.33], [-3.86, 3.86, 21.69], [-3.87, 7.73, 23.68], [-3.89, 7.75, 25.62], [-1.93, 9.67, 26.25], [-5.78, 5.79, 7.35], [-3.85, 7.72, 7.77], [-7.71, 3.86, 9.74], [3.85, 7.71, 11.71], [-5.78, 5.78, 12.1], [0.0, 0.0, 14.34], [-5.78, 5.78, 14.73], [-5.78, 5.78, 16.72], [-5.78, 5.78, 18.7], [0.0, 0.0, 19.09], [-5.78, 5.78, 21.33], [-3.86, 7.71, 21.71], [-3.86, 11.55, 23.68], [3.84, 7.68, 25.62], [-5.81, 5.79, 26.36], [1.93, 5.79, 7.35], [-7.7, 3.86, 7.77], [0.0, 3.86, 9.74], [-0.01, 3.86, 11.71], [1.93, 5.78, 12.1], [0.0, 3.86, 14.34], [1.93, 5.78, 14.73], [1.93, 5.78, 16.72], [1.93, 5.78, 18.7], [0.0, 3.86, 19.09], [1.93, 5.78, 21.33], [-7.71, 3.86, 21.71], [-0.01, 3.85, 23.65], [-0.02, 3.85, 25.6], [1.88, 5.76, 26.25], [-1.92, 1.93, 7.35], [0.01, 3.86, 7.77], [0.0, 7.71, 9.74], [-0.01, 7.71, 11.71], [-1.93, 1.93, 12.1], [0.0, 7.71, 14.34], [-1.93, 1.93, 14.73], [-1.93, 1.93, 16.72], [-1.93, 1.93, 18.7], [0.0, 7.71, 19.09], [-1.93, 1.93, 21.33], [0.0, 3.86, 21.68], [-0.01, 7.71, 23.69], [-0.02, 7.71, 25.64], [-1.9, 1.94, 26.22], [0.55, 2.58, 40.66], [-3.28, 11.0, 40.36], [-4.63, 8.3, 40.35], [2.47, 6.44, 40.32], [-0.14, 1.21, 39.37], [1.23, 3.96, 39.37], [2.47, 6.44, 38.0], [-5.24, 7.09, 37.77], [-6.53, 4.5, 37.76], [0.54, 2.58, 37.2], [1.75, 5.0, 36.8], [3.19, 7.88, 36.8], [0.54, 2.58, 35.2], [-3.31, 10.94, 35.16], [-4.61, 8.35, 35.16], [2.47, 6.43, 34.59], [-0.21, 1.07, 34.09], [1.29, 4.09, 34.09], [2.47, 6.43, 32.53], [-5.24, 7.1, 32.5], [-6.54, 4.48, 32.5], [0.54, 2.58, 31.96], [1.71, 4.92, 31.45], [3.22, 7.93, 31.45], [0.53, 2.58, 29.9], [-3.3, 10.98, 29.78], [-4.62, 8.31, 29.78], [2.46, 6.43, 29.26], [-0.21, 1.11, 28.89], [1.28, 4.05, 28.88], [-4.6, 5.15, 40.66], [-0.71, 9.72, 40.36], [-2.06, 7.02, 40.35], [-2.67, 9.01, 40.32], [-5.28, 3.78, 39.37], [-3.91, 6.53, 39.37], [-2.67, 9.01, 38.0], [-2.67, 5.8, 37.77], [-3.96, 3.21, 37.76], [-4.6, 5.15, 37.2], [-3.39, 7.57, 36.8], [-1.95, 10.45, 36.8], [-4.6, 5.15, 35.2], [-0.74, 9.66, 35.16], [-2.04, 7.06, 35.16], [-2.67, 9.0, 34.59], [-5.35, 3.64, 34.09], [-3.85, 6.66, 34.09], [-2.68, 9.0, 32.53], [-2.67, 5.81, 32.51], [-3.97, 3.2, 32.5], [-4.6, 5.15, 31.96], [-3.43, 7.5, 31.45], [-1.93, 10.51, 31.45], [-4.6, 5.13, 29.91], [-0.73, 9.69, 29.8], [-2.06, 7.03, 29.8], [-2.67, 9.0, 29.27], [-5.35, 3.67, 28.88], [-3.86, 6.6, 28.89], [-2.03, 3.87, 40.66], [1.86, 8.43, 40.36], [0.51, 5.73, 40.35], [-0.1, 7.72, 40.32], [-2.71, 2.5, 39.37], [-1.34, 5.24, 39.37], [-0.1, 7.72, 38.0], [-0.1, 4.52, 37.77], [-1.39, 1.93, 37.76], [-2.03, 3.87, 37.2], [-0.82, 6.28, 36.8], [0.62, 9.16, 36.8], [-2.03, 3.86, 35.2], [1.83, 8.37, 35.16], [0.53, 5.78, 35.16], [-0.1, 7.72, 34.59], [-2.78, 2.35, 34.09], [-1.28, 5.38, 34.09], [-0.11, 7.72, 32.53], [-0.1, 4.52, 32.5], [-1.4, 1.91, 32.5], [-2.03, 3.86, 31.96], [-0.86, 6.21, 31.46], [0.65, 9.22, 31.46], [-2.04, 3.86, 29.9], [1.84, 8.4, 29.8], [0.51, 5.74, 29.8], [-0.11, 7.71, 29.3], [-2.77, 2.38, 28.9], [-1.3, 5.34, 28.9]], "largest_force_eV_per_A": 0.049}, "notes_on_the_results": {"warnings": ["Alone, the slab of TaN has rearranged, moving an atom of Ta by 1.4 Å. Its bare levels are that slab's, and the work is measured against it.", "The joined cell is the search's own, and wasn't started again from the lower bare film, so it may not be the lowest. A lower one would have a higher work, and could have another line-up and dipole.", "The comparison with measurements had each search's own bare slabs and joined cell, so it doesn't test a work that is found this way."], "why_null": "Values of work_of_separation_J_per_m2, electron_barrier_eV, hole_barrier_eV, interface_dipole_eV, shortest_distance_across_A and bonding that aren't known to be sound are left out."}, "run_times": ["structure search with the learned potential PET-MAD and D3 (165 atoms): 239 s on 16 vCPUs (AMD EPYC).", "r²SCAN+rVV10 potentials and edges of a bulk crystal in our DFT code (5 atoms): 7 s on 16 vCPUs (AMD EPYC).", "HSE06 band edges of a bulk crystal in our DFT code (5 atoms): 10 s on 16 vCPUs (AMD EPYC).", "r²SCAN+rVV10 relaxation of a slab in our DFT code, 3 runs (75 to 165 atoms): 51 to 359 s each on 16 vCPUs (AMD EPYC, Intel Xeon).", "r²SCAN+rVV10 single point of a slab in our DFT code, 3 runs (75 to 165 atoms): 41 to 424 s each on 16 vCPUs (AMD EPYC, Intel Xeon).", "r²SCAN+rVV10 relaxation of the film that starts from the table's slab in our DFT code (90 atoms): 166 s on 16 vCPUs (Intel Xeon).", "r²SCAN+rVV10 single point of the film that starts from the table's slab in our DFT code (90 atoms): 92 s on 16 vCPUs (Intel Xeon).", "HSE06 band edges of K₂HgO₂, at listed points and over the zone, in our DFT code (5 atoms): 9 s on 16 vCPUs (AMD EPYC)."]}